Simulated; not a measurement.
{"formula": "YMgInGe2", "space_group": "P3m1", "property": "orbital make-up of the electronic states", "method": {"name": "r²SCAN, with Löwdin's projections of the states", "program": "our DFT code", "known_error": "In our tests on 61 crystals, our DFT code and VASP agreed within 0.05 eV on a centre and 1 point on a share nine times in ten, but another choice of orbitals often changes a share by 10 to 60% of itself, and typically moves a centre by 0.1 eV, or by 0.3 for an early metal's d and 0.7 for a metal's p."}, "notes": ["Our DFT code projects the states on free atoms' orbitals, made orthogonal by Löwdin's method, and our own script averages over energy, so counts and shares are approximate.", "A shell's centre is the mean energy of the middle 80% of its filled states, over all its element's atoms, and its marks are the means around their 10% and 90% points. Its count includes its share of the bonds, so a formally empty shell has one too.", "Energies are from the Fermi level, and states are counted down to −17 eV. A shell may have gaps between its marks, so its centre is a mean and needn't be a level. Weight in a distant band can pull a mark far out, and the centre too.", "Densities of states are of both spins, and are converged to about 5%, except beside narrow peaks and in dips. Those at the Fermi level are averaged over about 0.1 eV, so beside a steep edge they take in its tail.", "The rest of the states lies in shells that aren't named, such as most elements' outer s, or in no orbital, as between the atoms. Most metals' empty p shells aren't projected on, so their neighbours' counts and shares take in part of that weight.", "The d shell of Y is wide enough to take in part of the neighbours' states, so its weight in the filled states and at the Fermi level can be too high.", "These states are calculated without spin–orbit coupling, which would split In 5p."], "structure": {"cell": {"a": 4.373, "c": 7.048}, "sites": [["Y", "1a", 0, 0, 0], ["Mg", "1b", "1/3", "2/3", 0.3481], ["In", "1c", "2/3", "1/3", 0.6197], ["Ge", "1b", "1/3", "2/3", 0.7635], ["Ge", "1c", "2/3", "1/3", 0.2262]], "relaxed_in": "r²SCAN", "starting_structure": "a guess, made by putting other elements into another crystal's structure, and relaxing or resizing it with learned potentials"}, "values": {"filled_shells": {"Y 4d": {"electrons_per_atom": 2.0, "centre_eV": -3.05, "lower_mark_eV": -8.1, "upper_mark_eV": -1.3}, "In 5s": {"electrons_per_atom": 1.1, "centre_eV": -6.86, "lower_mark_eV": -10.5, "upper_mark_eV": -3.7}, "In 5p": {"electrons_per_atom": 2.0, "centre_eV": -4.5, "lower_mark_eV": -9.5, "upper_mark_eV": -1.8}, "Ge 4s": {"electrons_per_atom": 1.4, "centre_eV": -9.0, "lower_mark_eV": -10.4, "upper_mark_eV": -5.0}, "Ge 4p": {"electrons_per_atom": 3.5, "centre_eV": -2.8, "lower_mark_eV": -5.4, "upper_mark_eV": -1.3}}, "states_at_the_fermi_level_per_eV_per_atom": 0.092, "mean_states_per_eV_per_atom_in_ranges_from_the_fermi_level": {"−1.5 to 0 eV": 0.21, "−0.3 to 0 eV": 0.043, "0 to 0.3 eV": 0.19, "0 to 1.5 eV": 0.44}, "shares_at_the_fermi_level_percent": {"Y 4d": 45, "Ge 4p": 30, "In 5p": 6, "In 5s": 5, "Ge 4s": 3, "the rest": 11}, "states_at_the_fermi_level_per_eV_per_atom_of_its_element": {"Y 4d": 0.21, "In 5s": 0.025, "In 5p": 0.028, "Ge 4s": 0.006, "Ge 4p": 0.068}}, "ground_state": {"method": "r²SCAN", "program": "our DFT code", "energy_above_hull_meV_per_atom": 0, "magnetic_order": "none"}, "notes_on_the_results": {"notes": ["Within 1.5 eV of the Fermi level the density of states, per eV and atom and averaged over about 0.1 eV, is highest (0.69) at +1.35 eV. Within 1.5 eV of the Fermi level it is lowest (0.040) at −0.15 eV."]}, "run_times": {"this_property": ["Our DFT code, r²SCAN single point with density of states (5 atoms, 405 k-points, 2,890-point k-mesh for the density of states): 48 s on 4 vCPUs (AMD EPYC)."]}}